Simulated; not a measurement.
{"material": "P4₁2₁2 TeO₂(110) on C2/c SrGeO₃(10-1)", "family": "junctions of semiconductors and insulators", "design": {"substrate": "SrGeO3", "film": "TeO2", "fit": 1}, "method": "One abrupt interface between two stoichiometric slabs in vacuum, at 0 K, with the film strained to the substrate. The bulk runs that line the slabs up are on that build too, but HSE06's edges are from an earlier one, and keep the places that they have there against the middle of r²SCAN+rVV10's gap. Indices are on the axes of each space group's standard setting. Each crystal was relaxed beforehand in r²SCAN+rVV10 in VASP. The learned potential PET-MAD ranked its faces and endings, and with D3 chose the arrangement, and but for magnetic metals and some other magnets set the film's thinning and inner displacements and each slab's far face, which DFT at first holds as they are. On earlier builds of our DFT code (PAW, 480 eV, dipole correction), r²SCAN+rVV10 first relaxed up to 6 Å on each side of the interface, and the same atoms of each slab alone, for up to three pairs of endings. The reported pair is the one that then had the highest work of separation less the cost of its two cuts, which is the potential's less what the bare slabs gain in DFT. Our DFT code's own optimiser moved every atom of the film, in the joined cell and alone, and the substrate's outer layers in the joined cell. The bare substrate stayed as it was. Band edges are those of the unstrained bulk crystals in HSE06, plus any spin–orbit shift, lined up by the atoms' potentials in each slab's middle, and followed to the interface along any field there. The spin–orbit shifts of SrGeO₃ and TeO₂ are from r²SCAN in VASP.", "check_against_measurements": {"summary": "The valence offsets were compared with published measurements on 103 pairs, whatever face was measured, and the conduction offsets on 40, many of them derived from measured gaps. They were 0.91 and 0.93 eV off (root mean square). Half of the valence offsets were within 0.38 eV, but 19 missed by over 1 eV, and the worst by 3.9 eV. Sorted afterwards, those with a face that is said to be made neutral by a partly filled plane, or with a warning of a field, did no better than predicting no change, and those with a gap of over 6 eV were about 1.2 eV off. The work and the dipole are unchecked. About a fifth of the library was added after this comparison: most of its magnets, ordered alloys and semimetals, every crystal of over 24 atoms, and those with Pr, Nd or a noble gas.", "properties": {"valence offset": {"bar": "missed, with a mean error in a change of 0.92 eV, against a bar of 0.35 and 1.76 for predicting no change", "least_change_taken_as_resolved": "0.95 eV"}, "conduction offset": {"bar": "missed, with a mean error in a change of 0.70 eV, against a bar of 0.35 and 1.42 for predicting no change", "least_change_taken_as_resolved": "0.95 eV"}}}, "warnings": ["Only those faces of SrGeO₃ that have small cells were tried, so it may have one of lower energy.", "Nothing tests how far the two crystals would react in time, or whether this interface could be grown. Other faces, endings or oxygen contents can give very different values."], "caution": "Some of these results are doubtful; see the notes after them.", "substrate": {"formula": "SrGeO3", "space_group": "C2/c", "lattice_lengths_A": [12.496, 7.228, 11.258], "face": "(10-1)", "cells_in_the_ending": 1, "outer_planes_before_relaxing": "O₂, Sr₂Ge₂ at 1.3 Å, O₄ at 1.7 Å, O₂ at 1.9 Å", "on_the_relaxed_bare_face": "each element's outermost atom lies at a depth of 0.0 Å for O, 1.1 Å for Sr and 1.3 Å for Ge", "hse06_gap_eV": 5.26, "r2scan_rvv10_gap_without_spin_orbit_coupling_eV": 4.02, "spin_orbit_coupling_included": true, "bare_ionisation_energy_eV": 8.04, "bare_electron_affinity_eV": 2.78}, "film": {"formula": "TeO2", "space_group": "P4_12_12", "lattice_lengths_A": [4.776, 4.776, 7.6], "face": "(110)", "cells_in_the_ending": 1, "outer_planes_before_relaxing": "Te₂, O₂ at 0.4 Å, O₂ at 1.3 Å, O₂ at 2.0 Å (the cut goes through a plane of Te₄, and leaves it partly filled, with Te₂)", "on_the_relaxed_bare_face": "each element's outermost atom lies at a depth of 0.0 Å for O and 0.5 Å for Te", "note": "The lattice lengths are the unstrained crystal's, and the bare levels the strained film's.", "hse06_gap_eV": 4.12, "r2scan_rvv10_gap_without_spin_orbit_coupling_eV": 3.46, "spin_orbit_coupling_included": true, "bare_ionisation_energy_eV": 5.94, "bare_electron_affinity_eV": 1.82}, "fit": "2 cells of TeO₂(110) on 1 of SrGeO₃(10-1), with [001] along [010], in 97.3 Å² and 264 atoms; the film is strained by −0.4% and −4.9% in the plane, and started at +1.3% along its normal", "values": {"valence_offset_eV": 1.19, "conduction_offset_eV": 0.05, "work_of_separation_J_per_m2": 0.8, "shortest_distance_across_A": 2.02, "interface_dipole_eV": -0.91, "alignment": "between types I and II, as the two conduction edges are nearly level"}, "standard_errors": {}, "definitions": {"valence_offset_eV": "The film's valence edge less the substrate's.", "conduction_offset_eV": "The film's conduction edge less the substrate's.", "work_of_separation_J_per_m2": "The energy to part the interface into two relaxed slabs, with the film still strained.", "shortest_distance_across_A": "The shortest distance between an atom of the substrate and one of the film.", "interface_dipole_eV": "How far joining raises the film's levels against the substrate's, from where a common vacuum level puts them."}, "search": ["the learned potential PET-MAD, with D3's dispersion, relaxed 32 placings of 2 pairs of endings, and has a work of separation of 0.76 J/m² for this one", "SrGeO₃ ends, before relaxing and in one cell of its face, in O₂, Sr₂Ge₂ at 1.3 Å, O₄ at 1.7 Å, O₂ at 1.9 Å", "TeO₂ ends, before relaxing and in one cell of its face, in Te₂, O₂ at 0.4 Å, O₂ at 1.3 Å, O₂ at 2.0 Å (the cut goes through a plane of Te₄, and leaves it partly filled, with Te₂)", "TeO₂ is chiral, and the search may have laid it in either hand"], "other_endings": ["ranked 0.05 J/m² behind, while the films were nearly rigid, was the pair with TeO₂ ending in O, Te₂ at 0.5 Å, O at 0.8 Å, O₂ at 1.7 Å (the cut goes through a plane of TeO₂, and leaves it partly filled, with O)", "only the first pair of endings had its film freed, so the others' values aren't given"], "bonding": "shortest distance across 2.02 Å (Te–O, the film's atom first); contacts within 1.17 times their covalent radii and 0.7 Å of both atoms' shortest: Te–O 2.1 per nm² at 2.02 Å, O–Sr 6.2 per nm² at 2.47–3.01 Å", "structure": {"cell_A": [[7.228, 0.0, 0.0], [0.0, 13.456, 0.0], [0.0, 0.0, 56.0]], "symbols": "O O Sr Sr Ge Ge O O O O O O Sr Sr Ge Ge O O O O O O O O Ge Ge Sr Sr O O O O Sr Sr Ge Ge O O O O O O Sr Sr Ge Ge O O O O O O O O Ge Ge Sr Sr O O O O Sr Sr Ge Ge O O O O O O Sr Sr Ge Ge O O O O O O O O Ge Ge Sr Sr O O O O Sr Sr Ge Ge O O O O O O Sr Sr Ge Ge O O O O O O O O Ge Ge Sr Sr O O Te Te O O O O O O O O Te Te Te Te O O O O O O O O Te Te Te Te O O O O O O O O Te Te Te Te O O O O O O O O Te Te Te Te O O O O O O O O Te Te Te Te O O O O O O O O Te Te Te Te O O O O O O O O Te Te Te Te O O O O O O O O Te Te Te Te O O O O O O O O Te Te Te Te O O O O O O O O Te Te Te Te O O O O O O O O Te Te Te Te O O O O O O O O Te Te", "substrate_atoms": 120, "positions_from_the_learned_potential_A": [[2.7, 3.59, 7.11], [0.89, 10.3, 7.11], [1.97, 8.47, 8.26], [1.65, 1.73, 8.25], [3.21, 4.61, 8.35], [0.4, 11.33, 8.35], [5.85, 11.42, 8.64], [4.99, 4.68, 8.63], [6.72, 2.32, 8.87], [4.13, 9.05, 8.87], [2.81, 6.24, 8.75], [0.81, 12.97, 8.74], [5.49, 0.27, 9.8], [5.35, 6.99, 9.79], [4.81, 10.39, 9.67], [6.03, 3.67, 9.67], [1.11, 10.46, 9.81], [2.51, 3.73, 9.82], [0.65, 7.8, 10.41], [2.96, 1.07, 10.41], [4.06, 11.61, 10.63], [6.78, 4.89, 10.62], [5.05, 2.77, 10.9], [5.79, 9.5, 10.9], [0.34, 9.39, 11.02], [3.27, 2.66, 11.02], [1.72, 5.7, 11.29], [1.89, 12.43, 11.29], [6.57, 13.26, 11.86], [4.28, 6.53, 11.86], [0.68, 10.19, 12.5], [2.93, 3.46, 12.5], [5.46, 4.34, 13.01], [5.39, 11.07, 13.01], [6.88, 0.68, 13.3], [3.97, 7.41, 13.3], [2.17, 7.32, 13.45], [1.44, 0.59, 13.45], [3.18, 11.9, 13.64], [0.44, 5.17, 13.64], [6.53, 2.29, 13.79], [4.32, 9.01, 13.79], [1.81, 9.78, 14.61], [1.81, 3.05, 14.61], [1.12, 6.41, 14.61], [2.49, 13.14, 14.61], [4.71, 6.41, 14.61], [6.13, 13.14, 14.61], [4.32, 3.81, 15.42], [6.53, 10.54, 15.42], [0.44, 7.65, 15.57], [3.18, 0.93, 15.57], [1.44, 12.23, 15.76], [2.17, 5.51, 15.76], [3.97, 5.41, 15.91], [6.88, 12.14, 15.91], [5.39, 1.76, 16.21], [5.46, 8.48, 16.21], [2.94, 9.33, 16.74], [0.68, 2.6, 16.74], [4.29, 6.31, 17.34], [6.55, 13.04, 17.34], [1.84, 0.43, 17.88], [1.77, 7.16, 17.88], [3.26, 10.23, 18.17], [0.35, 3.5, 18.17], [5.79, 3.41, 18.33], [5.06, 10.14, 18.33], [6.79, 7.99, 18.52], [4.05, 1.26, 18.52], [2.91, 11.83, 18.67], [0.7, 5.1, 18.67], [5.42, 5.87, 19.48], [5.42, 12.59, 19.48], [4.74, 2.5, 19.48], [6.11, 9.23, 19.48], [1.1, 2.5, 19.48], [2.52, 9.23, 19.48], [0.7, 13.36, 20.29], [2.91, 6.63, 20.29], [4.05, 3.74, 20.44], [6.79, 10.47, 20.44], [5.06, 8.32, 20.63], [5.79, 1.6, 20.63], [0.35, 1.5, 20.78], [3.26, 8.23, 20.78], [1.77, 11.3, 21.08], [1.84, 4.57, 21.08], [6.47, 5.41, 21.79], [4.34, 12.25, 21.63], [0.7, 2.4, 22.2], [2.95, 9.13, 22.22], [5.46, 10.0, 22.71], [5.31, 3.23, 22.7], [6.87, 6.33, 23.18], [3.94, 13.08, 23.07], [2.17, 12.9, 23.16], [1.43, 6.23, 23.29], [3.16, 4.09, 23.4], [0.48, 10.71, 23.38], [6.49, 7.96, 23.57], [4.21, 1.2, 23.71], [1.67, 1.92, 24.32], [1.82, 8.62, 24.36], [1.07, 12.03, 24.3], [2.53, 5.32, 24.42], [4.66, 12.01, 24.32], [6.25, 5.54, 24.68], [4.13, 9.48, 25.21], [6.46, 2.79, 24.85], [0.21, 13.34, 24.9], [3.34, 6.58, 25.23], [1.51, 4.31, 25.52], [2.07, 11.25, 25.58], [3.83, 11.11, 25.6], [6.98, 4.24, 25.63], [5.42, 7.63, 25.9], [5.63, 0.78, 25.91], [4.4, 12.06, 26.96], [6.53, 4.45, 27.29], [3.23, 7.8, 48.39], [1.7, 11.01, 48.4], [1.71, 8.89, 48.12], [2.22, 6.32, 48.89], [3.17, 11.01, 47.26], [0.27, 4.67, 47.28], [6.46, 8.1, 46.39], [3.59, 7.33, 46.58], [4.59, 9.72, 45.41], [5.44, 5.63, 45.67], [5.1, 7.68, 45.23], [3.22, 10.99, 45.12], [6.8, 4.38, 45.24], [1.26, 7.67, 45.07], [0.9, 5.66, 44.71], [1.74, 9.79, 45.02], [2.63, 7.45, 43.75], [7.09, 8.07, 43.81], [6.23, 4.66, 43.16], [3.44, 10.6, 43.04], [4.44, 6.33, 42.14], [5.33, 8.96, 42.13], [4.89, 11.01, 41.87], [3.08, 7.58, 41.72], [6.69, 7.71, 41.72], [1.27, 11.01, 41.6], [0.89, 8.95, 41.4], [1.66, 6.35, 41.41], [2.68, 10.71, 40.37], [7.1, 4.58, 40.37], [6.29, 8.09, 39.66], [3.49, 7.19, 39.66], [4.44, 9.7, 38.72], [5.33, 5.59, 38.71], [4.89, 7.65, 38.45], [3.08, 10.95, 38.3], [6.69, 4.35, 38.3], [1.27, 7.65, 38.18], [0.89, 5.58, 37.98], [1.66, 9.71, 37.99], [2.68, 7.35, 36.95], [7.1, 7.94, 36.95], [6.29, 4.73, 36.24], [3.49, 10.56, 36.24], [4.44, 6.33, 35.3], [5.33, 8.96, 35.29], [4.89, 11.01, 35.03], [3.08, 7.58, 34.88], [6.69, 7.71, 34.88], [1.27, 11.01, 34.76], [0.89, 8.95, 34.56], [1.66, 6.35, 34.57], [2.53, 10.65, 33.39], [7.13, 4.61, 33.47], [6.25, 7.92, 32.88], [3.38, 7.3, 32.79], [4.57, 9.56, 31.86], [5.15, 5.51, 32.18], [4.86, 7.49, 31.61], [3.27, 10.81, 31.28], [6.52, 4.35, 31.54], [1.41, 7.52, 30.93], [0.63, 5.49, 30.88], [1.98, 9.51, 30.73], [2.96, 6.91, 30.16], [0.41, 7.79, 29.22], [5.38, 4.89, 29.67], [3.92, 10.57, 29.26], [0.57, 8.24, 26.53], [6.15, 10.06, 27.38], [5.44, 11.46, 28.61], [0.69, 9.32, 28.04], [3.23, 1.08, 48.39], [1.7, 4.29, 48.4], [1.71, 2.16, 48.12], [2.22, 13.05, 48.89], [3.17, 4.28, 47.26], [0.27, 11.4, 47.28], [6.46, 1.38, 46.39], [3.59, 0.6, 46.58], [4.59, 2.99, 45.41], [5.44, 12.36, 45.67], [5.1, 0.95, 45.23], [3.22, 4.26, 45.12], [6.8, 11.11, 45.24], [1.26, 0.95, 45.07], [0.9, 12.39, 44.71], [1.74, 3.07, 45.02], [2.63, 0.72, 43.75], [7.09, 1.34, 43.81], [6.23, 11.38, 43.16], [3.44, 3.87, 43.04], [4.44, 13.06, 42.14], [5.33, 2.23, 42.13], [4.89, 4.28, 41.87], [3.08, 0.85, 41.72], [6.69, 0.99, 41.72], [1.27, 4.28, 41.6], [0.89, 2.22, 41.4], [1.66, 13.07, 41.41], [2.68, 3.99, 40.37], [7.1, 11.31, 40.37], [6.29, 1.36, 39.66], [3.49, 0.46, 39.66], [4.44, 2.97, 38.72], [5.33, 12.32, 38.71], [4.89, 0.92, 38.45], [3.08, 4.22, 38.3], [6.69, 11.08, 38.3], [1.27, 0.92, 38.18], [0.89, 12.31, 37.98], [1.66, 2.98, 37.99], [2.68, 0.62, 36.95], [7.1, 1.21, 36.95], [6.29, 11.46, 36.24], [3.49, 3.83, 36.24], [4.44, 13.06, 35.3], [5.33, 2.23, 35.29], [4.89, 4.28, 35.03], [3.08, 0.85, 34.88], [6.69, 0.99, 34.88], [1.27, 4.28, 34.76], [0.89, 2.22, 34.56], [1.66, 13.07, 34.57], [2.69, 3.97, 33.55], [7.02, 11.52, 33.66], [6.19, 1.22, 32.84], [3.52, 0.32, 32.85], [4.29, 2.8, 31.82], [5.46, 12.02, 31.44], [4.78, 0.87, 31.54], [2.87, 4.02, 31.34], [6.89, 10.8, 31.67], [1.33, 0.63, 31.35], [0.97, 12.07, 31.03], [1.44, 2.8, 31.37], [2.9, 0.49, 30.34], [0.17, 0.95, 29.79], [6.65, 10.28, 29.72], [3.05, 3.45, 29.37], [0.65, 1.67, 27.08], [5.48, 2.3, 28.41], [4.55, 4.04, 28.25], [0.27, 2.57, 28.62]], "relaxed_positions_A": [[2.7, 3.59, 7.11], [0.89, 10.3, 7.11], [1.97, 8.47, 8.26], [1.65, 1.73, 8.25], [3.21, 4.61, 8.35], [0.4, 11.33, 8.35], [5.85, 11.42, 8.64], [4.99, 4.68, 8.63], [6.72, 2.32, 8.87], [4.13, 9.05, 8.87], [2.81, 6.24, 8.75], [0.81, 12.97, 8.74], [5.49, 0.27, 9.8], [5.35, 6.99, 9.79], [4.81, 10.39, 9.67], [6.03, 3.67, 9.67], [1.11, 10.46, 9.81], [2.51, 3.73, 9.82], [0.65, 7.8, 10.41], [2.96, 1.07, 10.41], [4.06, 11.61, 10.63], [6.78, 4.89, 10.62], [5.05, 2.77, 10.9], [5.79, 9.5, 10.9], [0.34, 9.39, 11.02], [3.27, 2.66, 11.02], [1.72, 5.7, 11.29], [1.89, 12.43, 11.29], [6.57, 13.26, 11.86], [4.28, 6.53, 11.86], [0.68, 10.19, 12.5], [2.93, 3.46, 12.5], [5.46, 4.34, 13.01], [5.39, 11.07, 13.01], [6.88, 0.68, 13.3], [3.97, 7.41, 13.3], [2.17, 7.32, 13.45], [1.44, 0.59, 13.45], [3.18, 11.9, 13.64], [0.44, 5.17, 13.64], [6.53, 2.29, 13.79], [4.32, 9.01, 13.79], [1.81, 9.78, 14.61], [1.81, 3.05, 14.61], [1.12, 6.41, 14.61], [2.49, 13.14, 14.61], [4.71, 6.41, 14.61], [6.13, 13.14, 14.61], [4.32, 3.81, 15.42], [6.53, 10.54, 15.42], [0.44, 7.65, 15.57], [3.18, 0.93, 15.57], [1.44, 12.23, 15.76], [2.17, 5.51, 15.76], [3.97, 5.41, 15.91], [6.88, 12.14, 15.91], [5.39, 1.76, 16.21], [5.46, 8.48, 16.21], [2.94, 9.33, 16.74], [0.68, 2.6, 16.74], [4.29, 6.31, 17.34], [6.55, 13.04, 17.34], [1.84, 0.43, 17.88], [1.77, 7.16, 17.88], [3.26, 10.23, 18.17], [0.35, 3.5, 18.17], [5.79, 3.41, 18.33], [5.06, 10.14, 18.33], [6.79, 7.99, 18.52], [4.05, 1.26, 18.52], [2.91, 11.83, 18.67], [0.7, 5.1, 18.67], [5.42, 5.87, 19.48], [5.42, 12.59, 19.48], [4.74, 2.5, 19.48], [6.11, 9.23, 19.48], [1.1, 2.5, 19.48], [2.52, 9.23, 19.48], [0.7, 13.36, 20.29], [2.91, 6.63, 20.29], [4.05, 3.74, 20.44], [6.79, 10.47, 20.44], [5.06, 8.32, 20.63], [5.79, 1.6, 20.63], [0.35, 1.5, 20.78], [3.26, 8.23, 20.78], [1.77, 11.3, 21.08], [1.84, 4.57, 21.08], [6.57, 5.44, 21.62], [4.24, 12.22, 21.6], [0.69, 2.41, 22.2], [2.94, 9.15, 22.2], [5.47, 10.02, 22.73], [5.36, 3.27, 22.72], [6.93, 6.36, 23.02], [3.88, 13.08, 23.04], [2.11, 12.95, 23.24], [1.47, 6.23, 23.21], [3.17, 4.06, 23.41], [0.43, 10.79, 23.43], [6.57, 7.97, 23.49], [4.23, 1.22, 23.58], [1.74, 1.91, 24.35], [1.84, 8.64, 24.33], [1.04, 12.06, 24.41], [2.57, 5.34, 24.38], [4.63, 12.05, 24.31], [6.21, 5.43, 24.38], [4.21, 9.45, 25.12], [6.57, 2.77, 24.97], [0.22, 13.35, 25.16], [3.41, 6.62, 25.11], [1.51, 4.43, 25.53], [2.11, 11.17, 25.57], [3.87, 11.06, 25.58], [6.99, 4.33, 25.53], [5.49, 7.54, 25.85], [5.36, 0.79, 25.88], [4.52, 11.93, 26.95], [6.38, 4.97, 27.04], [3.61, 8.29, 48.15], [2.07, 11.5, 48.18], [2.1, 9.39, 47.92], [2.62, 6.81, 48.68], [3.52, 11.52, 47.02], [0.63, 5.14, 47.07], [6.79, 8.47, 46.2], [3.94, 7.79, 46.36], [4.94, 10.14, 45.27], [5.75, 6.05, 45.38], [5.43, 8.12, 45.02], [3.58, 11.4, 44.9], [7.13, 4.81, 45.02], [1.56, 8.1, 44.87], [1.19, 6.1, 44.47], [2.09, 10.22, 44.85], [2.95, 7.87, 43.56], [7.43, 8.56, 43.62], [6.61, 4.9, 42.94], [3.83, 10.88, 42.87], [4.76, 6.63, 42.07], [5.63, 9.27, 41.78], [5.25, 11.34, 41.68], [3.4, 7.86, 41.57], [7.04, 8.03, 41.51], [1.63, 11.29, 41.44], [1.19, 9.23, 41.06], [2.0, 6.61, 41.25], [3.05, 10.97, 40.22], [7.48, 4.93, 40.15], [6.66, 8.05, 39.48], [3.89, 7.32, 39.48], [4.84, 9.81, 38.63], [5.67, 5.7, 38.34], [5.23, 7.77, 38.24], [3.47, 11.02, 38.14], [7.08, 4.46, 38.13], [1.63, 7.7, 37.98], [1.22, 5.65, 37.63], [2.07, 9.78, 37.89], [3.05, 7.39, 36.75], [7.5, 8.15, 36.76], [6.67, 4.54, 36.01], [3.87, 10.53, 36.1], [4.75, 6.21, 35.06], [5.57, 8.85, 34.96], [5.26, 10.92, 34.87], [3.36, 7.44, 34.65], [6.99, 7.62, 34.68], [1.68, 10.86, 34.6], [1.07, 8.88, 34.15], [1.94, 6.21, 34.42], [2.98, 10.46, 33.29], [7.5, 4.44, 33.27], [6.57, 7.56, 32.68], [3.67, 7.03, 32.57], [4.91, 9.27, 31.68], [5.46, 5.21, 31.99], [5.18, 7.2, 31.43], [3.6, 10.51, 31.16], [6.82, 4.06, 31.33], [1.72, 7.21, 30.76], [0.92, 5.19, 30.59], [2.25, 9.25, 30.69], [3.25, 6.68, 29.91], [0.67, 7.6, 29.12], [5.57, 4.44, 29.62], [4.19, 10.32, 29.14], [0.66, 8.06, 26.47], [6.39, 9.99, 27.22], [5.66, 11.29, 28.49], [0.88, 9.15, 27.96], [3.61, 1.56, 48.16], [2.06, 4.78, 48.17], [2.11, 2.66, 47.93], [2.63, 13.54, 48.69], [3.51, 4.79, 47.01], [0.64, 11.87, 47.08], [6.78, 1.75, 46.22], [3.94, 1.06, 46.37], [4.93, 3.42, 45.25], [5.76, 12.78, 45.39], [5.44, 1.39, 45.03], [3.57, 4.67, 44.89], [7.14, 11.54, 45.04], [1.57, 1.38, 44.89], [1.2, 12.83, 44.48], [2.09, 3.49, 44.85], [2.96, 1.14, 43.59], [7.45, 1.83, 43.63], [6.62, 11.61, 42.96], [3.82, 4.15, 42.85], [4.79, 13.36, 42.11], [5.65, 2.53, 41.79], [5.23, 4.61, 41.67], [3.43, 1.13, 41.6], [7.06, 1.3, 41.53], [1.62, 4.56, 41.41], [1.22, 2.49, 41.09], [2.03, 13.33, 41.29], [3.04, 4.25, 40.21], [7.5, 11.7, 40.19], [6.69, 1.34, 39.5], [3.93, 0.58, 39.52], [4.83, 3.08, 38.64], [5.7, 12.42, 38.37], [5.26, 1.02, 38.27], [3.47, 4.28, 38.12], [7.1, 11.17, 38.16], [1.65, 0.97, 38.03], [1.24, 12.38, 37.65], [2.05, 3.04, 37.9], [3.08, 0.69, 36.8], [7.51, 1.39, 36.82], [6.7, 11.14, 36.07], [3.88, 3.76, 36.08], [4.92, 12.96, 35.33], [5.71, 2.1, 35.01], [5.24, 4.17, 34.83], [3.55, 0.69, 34.76], [7.12, 0.86, 34.72], [1.6, 4.11, 34.58], [1.3, 2.08, 34.32], [2.17, 12.89, 34.49], [3.05, 3.9, 33.34], [7.54, 11.49, 33.41], [6.71, 0.94, 32.72], [4.06, 0.03, 32.76], [4.65, 2.51, 31.73], [5.81, 11.82, 31.29], [5.29, 0.57, 31.44], [3.25, 3.73, 31.34], [7.27, 10.62, 31.53], [1.87, 0.32, 31.07], [1.3, 11.84, 30.71], [1.84, 2.48, 31.34], [3.53, 0.07, 30.24], [1.14, 0.77, 29.3], [6.9, 10.06, 29.56], [3.28, 2.87, 29.18], [2.61, 1.59, 26.8], [5.83, 2.26, 27.8], [4.96, 3.87, 27.96], [1.72, 2.31, 28.23]], "largest_force_eV_per_A": 0.018}, "notes_on_the_results": {"warnings": ["TeO₂'s bare levels, and so the dipole, are those of its partly filled plane, and may be far from a real surface's. So may the line-up, where the crystals hardly bond.", "The joined cell has rearranged, moving an atom of O in TeO₂ by 5.5 Å, and another search could end elsewhere.", "The crystals have begun to react or mix, and the values include that. These atoms have lost at least half of their shortest bonds to their own crystal, and are bonded to the other: 1 O of TeO₂ (from Te to Sr).", "In the joined cell, through much of the slab of TeO₂, some distances between neighbours have changed by about 0.3 Å beyond any strain, so it may no longer have the structure that is named.", "The film is thin, and has vacuum above it, so one under an electrode could keep more polarisation. Where the cell is wide enough, it may have lost its field by splitting into columns that are polarised in opposite directions, in a pattern that depends on the cell and can differ between the joined cell and the film alone. The comparison with measurements had nearly rigid films, and doesn't test a freed one.", "The pairs of endings were ranked with nearly rigid films, and another could come first if its film were freed too. The standard errors don't allow for that, or for a tie."]}, "run_times": ["structure search with the learned potential PET-MAD and D3 (264 atoms): 860 s on 16 vCPUs (Intel Xeon).", "r²SCAN+rVV10 potentials and edges of a bulk crystal in our DFT code, 2 runs (12 to 30 atoms): 5 to 19 s each on 16 vCPUs (AMD EPYC).", "HSE06 band edges of a bulk crystal in our DFT code (30 atoms): 25 s on 60 vCPUs (Intel Xeon).", "HSE06 band edges of a bulk crystal in our DFT code (12 atoms): 10 s on 16 vCPUs (AMD EPYC).", "r²SCAN+rVV10 relaxation of a slab in our DFT code, 5 runs (120 to 264 atoms): 153 to 1,646 s each on 16 vCPUs (AMD EPYC, Intel Xeon).", "r²SCAN+rVV10 single point of a slab in our DFT code, 5 runs (120 to 264 atoms): 84 to 1,138 s each on 16 vCPUs (AMD EPYC, Intel Xeon).", "r²SCAN+rVV10 single point of a slab in our DFT code, 2 runs (264 atoms): 215 to 294 s each on 32 vCPUs (AMD EPYC, Intel Xeon).", "r²SCAN+rVV10 single point of a slab in our DFT code, 3 runs (120 to 144 atoms): 340 to 480 s each on 16 vCPUs (Intel Xeon).", "potentials and band edges of a bulk crystal in our DFT code, in r²SCAN+rVV10, 2 runs (12 to 30 atoms): 4 to 12 s each on 16 vCPUs (AMD EPYC, Intel Xeon).", "r²SCAN+rVV10 relaxation of a slab in our DFT code, by its own optimiser, 2 runs (144 to 264 atoms): 305 to 2,320 s each on 32 vCPUs (Intel Xeon).", "HSE06 band edges of SrGeO₃, at listed points and over the zone, in our DFT code (30 atoms): 22 s on 16 vCPUs (AMD EPYC).", "HSE06 band edges of TeO₂, at listed points and over the zone, in our DFT code (12 atoms): 17 s on 16 vCPUs (AMD EPYC)."]}